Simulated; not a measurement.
{"title": "Ordered monolayers of R–OH (R = phenyl) on bare Mo(110)", "method": "Plane-wave PAW DFT in VASP 6.6.1, at 0 K with no vibrations. rev-vdW-DF2 relaxed the structures, and r²SCAN+rVV10, optB88-vdW and BEEF-vdW are single points on those. The three vdW-DFs use VASP's recommended PAW datasets at 500 eV, and r²SCAN+rVV10 harder ones at 600 eV. The single points have real-space projectors, a dipole correction and on a metal a finer mesh of k-points than the relaxations. Smearing is Gaussian, of 0.15 eV on a metal and otherwise 0.03, and energies are extrapolated to none. At each density, rigid molecules with extended chains were packed from random starts, the learned potential PET-MAD-S with D3 relaxed and varied the best of those, and DFT relaxed the lowest few. The free molecule is the lowest of up to four conformers, with its chain extended. Further searches started with a ring lying flat on the face, and at each density also with an upright molecule beside it. That one was free to leave the face.", "known_errors": "This kind of calculation missed our marks against measured monolayers, each of which was compared at its measured density, or else at the one with the lowest energy per molecule. For 33 layers the change of work function was off by 0.5 to 0.6 eV (69 to 87%, by the functional), mostly too negative, which is about as poor as guessing one value. Only 8 of those were measured from a clean face, and there rev-vdW-DF2 was off by 0.4 eV (56%). The tilts of 22 were off by 23° (109%), mostly too large. The thicknesses of 13 were off by 18%, and the densities of 18 by 19%, both mostly too small. The energies are unchecked. A second, harder search of 55 random layers found a packing over 0.1 eV lower for 3 of them, by up to 0.3 eV (16%). It moved their changes of work function, which depend strongly on the packing, by about 0.14 eV (12%) on average, and by up to 1.6 eV. Finer k-points moved 16 layers' energies by at most 0.02 eV (0.3% on average). The layer is a perfect crystal with at most three molecules in its cell, on a flat face. So small a cell can space the heads unevenly, which overstates a layer's crowding. A real layer has disordered chains, domains and pinholes, and may rebuild the face, as thiolates do on Cu, Ag and Au by binding adatoms. The search started from the stated form of the head, with acidic protons free to move, so another form may be lower. No barrier to forming the layer, or to its falling apart, was calculated. The energies leave out the entropy that a gas loses on binding, and any solvent, so they don't by themselves say which density forms. ", "face": {"name": "bare Mo(110)", "made": "The slab was cut from the bulk crystal, with 4 atomic layers. The lowest 2 are held at the bulk's places. It keeps the lattice constants of r²SCAN+rVV10, and was relaxed again in each layer's own cell."}, "molecule": {"formula": "C₆H₆O", "smiles": "Oc1ccccc1", "R": "phenyl"}, "equation": "R–OH → RO* + ½ H₂", "notation": "* marks what is on the face, and a negative energy is downhill from the clean face and the gas. A tilt is from the face's normal, and the thickness runs from the clean face's highest atom to each molecule's highest, both other than H, and is averaged over the cell's molecules. The change of work function is that of the vacuum level over the face, against that under the slab.", "layers": [{"molecules_per_nm²": 4.77, "area_per_molecule_Å²": 21.0, "molecules_in_the_cell": 2, "k_points": "5×8", "energy_of_the_equation_per_molecule_eV": {"rev-vdW-DF2": -1.98, "r²SCAN+rVV10": -2.1, "optB88-vdW": -2.17, "BEEF-vdW": -1.58}, "energy_per_area_in_rev-vdW-DF2_eV_per_nm²": -9.5, "change_of_work_function_eV": {"rev-vdW-DF2": -1.54, "r²SCAN+rVV10": -1.6, "optB88-vdW": -1.51, "BEEF-vdW": -1.41}, "work_function_of_the_clean_slab_eV": {"rev-vdW-DF2": 4.84, "r²SCAN+rVV10": 4.76, "optB88-vdW": 4.85, "BEEF-vdW": 4.8}, "tilt_of_each_tail_degrees": [7, 11], "thickness_Å": 5.6, "each_molecule's_bonds_to_the_face_Å": ["O–Mo 2.13, O–Mo 2.28, O–Mo 2.28", "O–Mo 2.14, O–Mo 2.26, O–Mo 2.29"], "packings_relaxed_with_the_potential": 72, "DFT's_other_packings_above_it_eV_per_molecule": [0.0, 0.14, 0.18]}, {"molecules_per_nm²": 4.09, "area_per_molecule_Å²": 24.5, "molecules_in_the_cell": 2, "k_points": "6×7", "energy_of_the_equation_per_molecule_eV": {"rev-vdW-DF2": -2.12, "r²SCAN+rVV10": -2.27, "optB88-vdW": -2.11, "BEEF-vdW": -1.4}, "energy_per_area_in_rev-vdW-DF2_eV_per_nm²": -8.7, "change_of_work_function_eV": {"rev-vdW-DF2": -1.15, "r²SCAN+rVV10": -1.2, "optB88-vdW": -1.12, "BEEF-vdW": -0.97}, "work_function_of_the_clean_slab_eV": {"rev-vdW-DF2": 4.85, "r²SCAN+rVV10": 4.77, "optB88-vdW": 4.85, "BEEF-vdW": 4.8}, "tilt_of_each_tail_degrees": [92, 8], "thickness_Å": 4.1, "each_molecule's_bonds_to_the_face_Å": ["O–Mo 2.20, C–Mo 2.21, C–Mo 2.25, C–Mo 2.27, O–Mo 2.28, C–Mo 2.39, C–Mo 2.46, C–Mo 2.52, C–Mo 2.60, C–Mo 2.64, C–Mo 2.73", "O–Mo 2.15, O–Mo 2.21"], "packings_relaxed_with_the_potential": 63, "doubts": ["Some of these results are doubtful; see the notes after them."], "notes_on_the_results": {"doubts": ["A ring has leant over, and binds the metal through its own carbons, so its values are unlike an upright layer's, which in BEEF-vdW is often the lower."]}}, {"molecules_per_nm²": 3.58, "area_per_molecule_Å²": 28.0, "molecules_in_the_cell": 2, "k_points": "5×6", "energy_of_the_equation_per_molecule_eV": {"rev-vdW-DF2": -2.42, "r²SCAN+rVV10": -2.6, "optB88-vdW": -2.42, "BEEF-vdW": -1.77}, "energy_per_area_in_rev-vdW-DF2_eV_per_nm²": -8.6, "change_of_work_function_eV": {"rev-vdW-DF2": -1.41, "r²SCAN+rVV10": -1.48, "optB88-vdW": -1.37, "BEEF-vdW": -1.24}, "work_function_of_the_clean_slab_eV": {"rev-vdW-DF2": 4.83, "r²SCAN+rVV10": 4.75, "optB88-vdW": 4.84, "BEEF-vdW": 4.78}, "tilt_of_each_tail_degrees": [89, 13], "thickness_Å": 4.0, "each_molecule's_bonds_to_the_face_Å": ["C–Mo 2.17, O–Mo 2.18, C–Mo 2.27, O–Mo 2.32, C–Mo 2.41, C–Mo 2.42, C–Mo 2.42, C–Mo 2.52, C–Mo 2.53, C–Mo 2.64, C–Mo 2.67, C–Mo 2.76, C–Mo 2.79", "O–Mo 2.15, O–Mo 2.22, O–Mo 2.52"], "packings_relaxed_with_the_potential": 57, "doubts": ["Some of these results are doubtful; see the notes after them."], "notes_on_the_results": {"doubts": ["A ring has leant over, and binds the metal through its own carbons, so its values are unlike an upright layer's, which in BEEF-vdW is often the lower."]}}], "between_the_densities": {"molecules_per_nm²_with_the_lowest_energy_per_molecule": {"rev-vdW-DF2": 3.58, "r²SCAN+rVV10": 3.58, "optB88-vdW": 3.58, "BEEF-vdW": 3.58}, "one_density_is_within_0.05_eV_of_the_lowest_in_every_method": true, "energy_of_each_added_molecule_eV": {"from 3.58 to 4.09 per nm²": {"rev-vdW-DF2": 0.0, "r²SCAN+rVV10": 0.1, "optB88-vdW": 0.0, "BEEF-vdW": 1.2}, "from 4.09 to 4.77 per nm²": {"rev-vdW-DF2": -1.2, "r²SCAN+rVV10": -1.1, "optB88-vdW": -2.5, "BEEF-vdW": -2.7}}, "note": "An added molecule's energy is a small difference between two layers, which magnifies their errors several times."}, "structure_of_one_layer": {"molecules_per_nm²": 4.77, "cell_Å": [[0.0, 7.701, 0.0], [-5.446, 0.0, 0.0], [0.0, 0.0, 30.0]], "atoms_Å": ["Mo -1.82 1.28 1.00 held", "Mo -0.91 2.57 3.22 held", "Mo -0.01 3.86 5.46", "Mo -4.42 5.09 7.64", "Mo -2.72 3.85 1.00 held", "Mo -1.82 5.13 3.22 held", "Mo -0.92 6.42 5.47", "Mo 0.03 -0.06 7.63", "Mo -3.63 6.42 1.00 held", "Mo -2.72 0.00 3.22 held", "Mo -1.81 1.28 5.47", "Mo -0.88 2.46 7.64", "Mo -4.54 1.28 1.00 held", "Mo -3.63 2.57 3.22 held", "Mo -2.71 3.84 5.46", "Mo -1.84 5.24 7.63", "Mo 0.00 3.85 1.00 held", "Mo -4.54 5.13 3.22 held", "Mo -3.64 6.40 5.45", "Mo -2.75 0.06 7.63", "Mo -0.91 6.42 1.00 held", "Mo 0.00 0.00 3.22 held", "Mo -4.53 1.30 5.45", "Mo -3.75 2.62 7.64", "O -2.47 1.76 9.11", "C -2.55 1.67 10.50", "C -1.54 1.02 11.19", "C -1.63 0.88 12.58", "C -2.73 1.40 13.26", "C -3.74 2.07 12.56", "C -3.65 2.22 11.17", "H -0.67 0.64 10.64", "H -0.84 0.35 13.11", "H -2.81 1.29 14.35", "H -4.60 2.49 13.08", "H -4.43 2.74 10.60", "O -0.28 5.92 9.12", "C -0.15 5.68 10.48", "C -1.15 4.94 11.12", "C -1.05 4.70 12.49", "C 0.03 5.20 13.22", "C 1.03 5.93 12.56", "C 0.94 6.18 11.19", "H -2.01 4.57 10.54", "H -1.84 4.12 12.99", "H 0.11 5.02 14.29", "H 1.88 6.32 13.12", "H 1.71 6.75 10.67"]}, "run_times": ["rev-vdW-DF2 relaxation of a molecule in VASP, with the learned potential PET-MAD-S choosing the steps (13 atoms): 161 s on 32 vCPUs (AMD EPYC).", "single points of a molecule in VASP, in rev-vdW-DF2, optB88-vdW, BEEF-vdW (13 atoms): 359 s on 32 vCPUs (AMD EPYC).", "single points of a molecule in VASP, in r²SCAN+rVV10 (13 atoms): 249 s on 32 vCPUs (AMD EPYC).", "rev-vdW-DF2 relaxation of a molecule in VASP, with the learned potential PET-MAD-S choosing the steps (2 atoms): 160 s on 8 vCPUs (AMD EPYC).", "single points of a molecule in VASP, in rev-vdW-DF2, optB88-vdW, BEEF-vdW (2 atoms): 206 s on 8 vCPUs (AMD EPYC).", "single points of a molecule in VASP, in r²SCAN+rVV10 (2 atoms): 183 s on 8 vCPUs (AMD EPYC).", "search over packings with the learned potential PET-MAD-S and D3, 7 runs (48 to 56 atoms): 149 to 438 s each on 32 vCPUs (AMD EPYC, Intel Xeon).", "rev-vdW-DF2 relaxation in VASP, with the learned potential PET-MAD-S choosing the steps, 18 runs (16 to 48 atoms): 693 to 4,236 s each on 16 vCPUs (AMD EPYC, Intel Xeon).", "single points in VASP, in rev-vdW-DF2, optB88-vdW, BEEF-vdW, 8 runs (24 to 48 atoms): 1,991 to 4,152 s each on 16 vCPUs (AMD EPYC, Intel Xeon).", "single points in VASP, in r²SCAN+rVV10, 6 runs (24 to 56 atoms): 3,126 to 5,360 s each on 32 vCPUs (AMD EPYC, Intel Xeon).", "single points in VASP, in rev-vdW-DF2, with spin (48 atoms): 778 s on 16 vCPUs (AMD EPYC).", "rev-vdW-DF2 relaxation in VASP, with the learned potential PET-MAD-S choosing the steps, 5 runs (52 to 56 atoms): 805 to 2,995 s each on 32 vCPUs (AMD EPYC, Intel Xeon).", "single points in VASP, in rev-vdW-DF2, optB88-vdW, BEEF-vdW, 4 runs (52 to 56 atoms): 2,416 to 2,980 s each on 32 vCPUs (AMD EPYC).", "single points in VASP, in rev-vdW-DF2, with spin, 2 runs (52 to 56 atoms): 755 to 1,319 s each on 32 vCPUs (AMD EPYC, Intel Xeon).", "search over packings with the learned potential PET-MAD-S and D3, 2 runs (28 atoms): 138 to 147 s each on 16 vCPUs (AMD EPYC)."]}